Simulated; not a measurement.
{"property": "the binding of an adsorbed atom to a step, and its effect on the step's energy", "crystal": "hcp Ru", "terrace": "(0001)", "step": "the A step (close-packed, with a square microfacet)", "guest": "S", "series": ["Adsorbed atoms at the A step (close-packed, with a square microfacet) on Ru(0001), by the guest", "S adsorbed at steps, by the surface and its step"], "method": "Plane-wave PAW DFT in VASP 6.6.1, in r²SCAN+rVV10, PBEsol and RPBE, with the datasets S and Ru (made for PBE), a cutoff of 400 eV and 0.3 eV of first-order Methfessel–Paxton smearing, from which the energies are extrapolated to none. In rVV10, b is 11.95. PBEsol relaxed the atoms, keeping their symmetry, until no force passed 0.020 eV/Å, with rough real-space projectors and 5 k-points in the whole zone. Each method's energy is a single point on that structure, stretched to the method's own bulk lattice, on 9 k-points in PBEsol and as dense a mesh in the others. The runs have no spin. There is no spin–orbit, zero-point or thermal term. No reconstruction was tried, though some real faces and edges have one. The slab is a (01-19) vicinal face of 138 atoms, about 5 layers thick with its lowest 69 atoms held, whose terraces are 10.5 Å wide on average, between A and B steps in turn. It has one guest in each 8.1 Å along the steps. All sites share that cell and k-mesh, and the single points have a dipole correction.", "definitions": "The guest was relaxed from 4 hollow, bridge and top sites in the terrace's middle, and from 7 at the step: the hollows beside its edge or its foot, which is the lower terrace's first bare row, and the edge's bridges and tops. Of those starts, 3 were stopped after at most 15 steps, while still moving and over 0.5 eV above the lowest at the same place. Starts that ended alike are listed once, and one that slid to a repeat of a terrace's site nearer to a step is left out, though it can lie lower. Up to three sites at each place, within 0.15 eV of its lowest, then had each method's single point. No vibrations were calculated, so some sites may be saddles. Sites under the surface, at kinks or in place of a host's atom weren't tried, and may lie lower. The binding is the lowest energy in the terrace's middle less the lowest at the step, so a positive one means that the guest gathers at steps. The ratio of occupancies is the Boltzmann factor of that alone, for dilute guests in equilibrium. The change in the step's energy is for moving one guest from the terraces to each 8.1 Å of step. Distances are PBEsol's, with the edge and the terrace's plane taken at the unrelaxed sites, and neighbours' coordinates are along the step, across it towards the lower terrace, and up from the terrace. A change in the work function is from the clean slab's, is converged only to about 0.04 eV, and is left out where a run's density hadn't settled enough for that.", "known_errors": "This method missed our check against 30 observations of whether a guest gathers at steps, which asked it to beat always guessing steps. The sign of r²SCAN+rVV10's binding was right in 27 of the 29 that it was run on, and PBEsol's and RPBE's in 28 of 30, exactly as many as by that guess. Every wrong sign was that of a binding within about 0.06 eV of zero, and r²SCAN+rVV10's for Fe in Pt compared unlike magnetic states. The test is weak: only two of the observed guests stay on terraces, several were seen as rows and not as single atoms, and it doesn't test the binding's size. Those counts are for our usual k-mesh. On a denser one, r²SCAN+rVV10's binding of S on Cu(100) goes from just under zero to 0.02 eV, which makes that sign wrong too. The cell's size is the largest numerical error that we found. In PBEsol tests of guests on Cu, Mo and Ru, terraces about 1.5 times as wide moved the binding by 0.01 to 0.12 eV, which is 5 to 40% of those over 0.1 eV. From five to seven layers, that of Cu in Mo ranged from 0.30 to 0.35 eV. From five to eight, that of In in Cu fell from 0.13 to 0.09 eV, though on a denser k-mesh only from 0.11 to 0.10. Denser meshes moved four guests' bindings by at most 0.02 eV (17%), but that of S on a thinner slab of Cu(100) from 0.03 to 0.06 eV. For 40 guests on Cu and Ag that we chose for their sensitivity to the mesh, one 1.4 times as dense each way as our usual one moved the bindings by a median of 0.03 eV and by at most 0.05 eV, and those over 0.1 eV by 4 to 30%. On Al, a mesh 1.7 times as dense each way as our usual one moved them by up to 0.05 eV, which took that of Ag from 0.25 to 0.20 eV (20%). Relaxing in each method moved those of In and O on Cu, which have no spin, by under 0.01 eV (5%). In r²SCAN+rVV10 it lowered that of Mo in Cu, whose moment differs between methods, by 0.03 eV (19%). Randomly moved starts found no lower site in four cases.", "binding_to_the_step_eV": {"r²SCAN+rVV10": 0.28, "PBEsol": 0.33, "RPBE": 0.17}, "agreement": "The methods agree on its sign, and their range is 63% of their mean.", "lowest_at_the_step": {"r²SCAN+rVV10": "site 3", "PBEsol": "site 3", "RPBE": "site 3"}, "check_of_the_k_mesh": "On the relaxations' mesh, which is about 1.5 times as coarse each way, PBEsol's binding changes by +11 meV (3%), and its energies relative to the terrace by up to 11 meV. The values' own mesh usually errs by much less.", "log10_of_the_ratio_of_the_best_step_site's_occupancy_to_the_best_terrace_site's": {"25 °C": {"r²SCAN+rVV10": 4.7, "PBEsol": 5.6, "RPBE": 2.9}, "200 °C": {"r²SCAN+rVV10": 3.0, "PBEsol": 3.5, "RPBE": 1.8}, "400 °C": {"r²SCAN+rVV10": 2.1, "PBEsol": 2.5, "RPBE": 1.3}}, "change_in_the_step's_energy_at_this_coverage_meV_per_ang": {"r²SCAN+rVV10": -34, "PBEsol": -41, "RPBE": -21}, "clean_A_and_B_steps_mean_energy_from_thicker_slabs_meV_per_ang": {"r²SCAN+rVV10": 229, "PBEsol": 230, "RPBE": 187}, "sites": [{"site": 1, "place": "on the terrace, in an hcp hollow", "nearest_atoms": "3 Ru of the terrace at 2.28 to 2.29 Å", "above_the_terrace's_plane_ang": 1.6, "energy_relative_to_the_lowest_on_the_terrace_eV": {"r²SCAN+rVV10": 0.0, "PBEsol": 0.0, "RPBE": 0.0}, "neighbours_from_the_guest_ang": ["Ru 1.41 0.80 -1.61", "Ru -1.41 0.80 -1.61", "Ru 0.00 -1.66 -1.58"]}, {"site": 2, "place": "on the terrace, in an fcc hollow", "nearest_atoms": "3 Ru of the terrace at 2.31 to 2.32 Å", "above_the_terrace's_plane_ang": 1.71, "energy_relative_to_the_lowest_on_the_terrace_eV": {"r²SCAN+rVV10": 0.15, "PBEsol": 0.13, "RPBE": 0.11}}, {"site": 3, "place": "at the step", "nearest_atoms": "2 Ru of the foot at 2.36 Å, 2 Ru of the edge at 2.45 Å and 1 Ru of the terrace at 2.74 Å", "beyond_the_edge_ang": 1.93, "above_the_edge_ang": -0.24, "energy_relative_to_the_lowest_on_the_terrace_eV": {"r²SCAN+rVV10": -0.28, "PBEsol": -0.33, "RPBE": -0.17}, "neighbours_from_the_guest_ang": ["Ru -1.38 -0.36 -1.89", "Ru 1.38 -0.36 -1.89", "Ru -1.34 -2.05 0.15", "Ru 1.34 -2.05 0.15", "Ru 0.00 1.98 -1.90"]}, {"site": 4, "place": "at the step, in an hcp hollow", "nearest_atoms": "2 Ru of the edge at 2.30 Å and 1 Ru of the terrace at 2.31 Å", "beyond_the_edge_ang": -0.72, "above_the_edge_ang": 1.59, "energy_above_this_place's_lowest_in_the_relaxations_eV": {"PBEsol": 0.37}}, {"site": 5, "place": "at the step, in an fcc hollow", "nearest_atoms": "1 Ru of the foot at 2.31 Å and 2 Ru of the terrace at 2.32 Å", "beyond_the_edge_ang": 3.15, "above_the_edge_ang": -0.39, "energy_above_this_place's_lowest_in_the_relaxations_eV": {"PBEsol": 0.53}}, {"site": 6, "place": "at the step, in an fcc hollow", "nearest_atoms": "1 Ru of the edge at 2.31 Å and 2 Ru of the terrace at 2.33 Å", "beyond_the_edge_ang": -1.5, "above_the_edge_ang": 1.68, "energy_above_this_place's_lowest_in_the_relaxations_eV": {"PBEsol": 0.53}}], "clean_slab_in_PBEsol": {"work_function_eV": 4.86, "atom_of_the_terrace": {"neighbours_within_3.1_ang": 9, "filled_d_states'_centre_relative_to_the_Fermi_level_eV": -2.71}, "atom_of_the_foot": {"neighbours_within_3.1_ang": 10, "filled_d_states'_centre_relative_to_the_Fermi_level_eV": -2.84}, "atom_of_the_edge": {"neighbours_within_3.1_ang": 7, "filled_d_states'_centre_relative_to_the_Fermi_level_eV": -2.55}}, "bulk_lattices_ang": {"r²SCAN+rVV10": {"a": 2.701, "c": 4.253}, "PBEsol": {"a": 2.687, "c": 4.235}, "RPBE": {"a": 2.728, "c": 4.299}}, "run_times": ["r²SCAN+rVV10 fit of a bulk lattice, in VASP (2 atoms): 517 s on 16 vCPUs (AMD EPYC).", "PBEsol fit of a bulk lattice, in VASP (2 atoms): 189 s on 16 vCPUs (AMD EPYC).", "RPBE fit of a bulk lattice, in VASP (2 atoms): 158 s on 16 vCPUs (AMD EPYC).", "PBEsol relaxation of a slab, in VASP, 13 runs (46 to 139 atoms): 730 to 4,349 s each on 32 vCPUs (AMD EPYC, Intel Xeon).", "PBEsol relaxation of a slab, in VASP, which ended unfinished, 8 runs (139 atoms): 3,687 to 5,981 s each on 32 vCPUs (AMD EPYC).", "PBEsol single point of a slab, in VASP, 7 runs (138 to 139 atoms): 1,656 to 4,052 s each on 32 vCPUs (AMD EPYC, Intel Xeon).", "r²SCAN+rVV10 single point of a slab, in VASP, 5 runs (139 atoms): 3,637 to 4,671 s each on 32 vCPUs (AMD EPYC, Intel Xeon).", "RPBE single point of a slab, in VASP, 5 runs (139 atoms): 1,972 to 6,165 s each on 32 vCPUs (AMD EPYC, Intel Xeon)."]}